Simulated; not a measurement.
{"formula": "BaPt6B2", "space_group": "P6/mmm", "property": "Bader charges", "method": {"name": "r²SCAN, with Bader's analysis of the density", "program": "our DFT code", "known_error": "In our tests on over 100 crystals, our DFT code's and VASP's mean charges of an element differed by 0.01 e in the median, and by about 0.3 e at most, in perchlorates, where our DFT code's match a calculation with all the electrons."}, "notes": ["A Bader charge is not an oxidation state: in a salt it's usually smaller, and in an alloy it also counts how the atoms share the space.", "Our own script averages the atoms' charges, and gives any maximum of the density on a bond between two like atoms of a non-metal or metalloid to those atoms.", "Electrons between the atoms, as in an electride, count as an atom's unless the density has a maximum there.", "The values leave out spin–orbit coupling."], "values": {"mean_charges_e": {"Ba": 1.32, "Pt": -0.38, "B": 0.48}, "mean_basin_volumes_Å3": {"Ba": 21.9, "Pt": 20.3, "B": 6.0}}, "structure": {"cell": {"a": 5.721, "c": 5.492}, "sites": [["Ba", "1a", 0, 0, 0], ["Pt", "6i", 0.5, 0, 0.2486], ["B", "2d", "1/3", "2/3", 0.5]], "relaxed_in": "r²SCAN", "starting_structure": "a guess, made by putting other elements into another crystal's structure, and relaxing or resizing it with learned potentials"}, "ground_state": {"method": "r²SCAN", "program": "our DFT code", "energy_above_hull_meV_per_atom": 0, "magnetic_order": "none"}, "run_times": {"this_property": ["Our DFT code, r²SCAN single point with Bader charges (9 atoms, 9×9×9 k-mesh): 29 s on 4 vCPUs (AMD EPYC)."]}}